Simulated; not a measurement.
{"material": "P-6m2 InSe(0001) on P4mm PbTiO₃(100)", "family": "junctions of semiconductors and insulators", "design": {"substrate": "PbTiO3", "film": "InSe P-6m2", "fit": 1}, "method": "One abrupt interface between two stoichiometric slabs in vacuum, at 0 K, with the film strained to the substrate. Indices are on the axes of each space group's standard setting. Each crystal was relaxed beforehand in r²SCAN+rVV10 in VASP. The learned potential PET-MAD ranked its faces and endings, and with D3 chose the arrangement, and but for magnetic metals and some other magnets set the film's thinning and inner displacements and each slab's far face, which DFT holds as they are. r²SCAN+rVV10 in our DFT code (PAW, 480 eV, dipole correction) relaxed up to 6 Å on each side of the interface, and the same atoms of each slab alone, for up to three pairs of endings. The values are those of the pair with the highest work of separation less the cost of its two cuts, which is the potential's less what the bare slabs gain in DFT. Band edges are those of the unstrained bulk crystals in HSE06, plus any spin–orbit shift from r²SCAN in VASP, lined up by the atoms' potentials in each slab's middle, and followed to the interface along any field there.", "check_against_measurements": {"summary": "The valence offsets were compared with published measurements on 103 pairs, whatever face was measured, and the conduction offsets on 40, many of them derived from measured gaps. They were 0.91 and 0.93 eV off (root mean square). Half of the valence offsets were within 0.38 eV, but 19 missed by over 1 eV, and the worst by 3.9 eV. Sorted afterwards, those with a face that is said to be made neutral by a partly filled plane, or with a warning of a field, did no better than predicting no change, and those with a gap of over 6 eV were about 1.2 eV off. The work and the dipole are unchecked. About a fifth of the library was added after this comparison: most of its magnets, ordered alloys and semimetals, every crystal of over 24 atoms, and those with Pr, Nd or a noble gas.", "properties": {"valence offset": {"bar": "missed, with a mean error in a change of 0.92 eV, against a bar of 0.35 and 1.76 for predicting no change", "least_change_taken_as_resolved": "0.95 eV"}, "conduction offset": {"bar": "missed, with a mean error in a change of 0.70 eV, against a bar of 0.35 and 1.42 for predicting no change", "least_change_taken_as_resolved": "0.95 eV"}}}, "warnings": ["Nothing tests how far the two crystals would react in time, or whether this interface could be grown. Other faces, endings or oxygen contents can give very different values."], "substrate": {"formula": "PbTiO3", "space_group": "P4mm", "lattice_lengths_A": [3.895, 3.895, 4.133], "face": "(100)", "cells_in_the_ending": 1, "outer_planes_before_relaxing": "TiO₂, PbO at 1.9 Å", "on_the_relaxed_bare_face": "each element's outermost atom lies at a depth of 0.0 Å for O, 0.2 Å for Ti and 1.7 Å for Pb", "hse06_gap_eV": 2.86, "r2scan_rvv10_gap_without_spin_orbit_coupling_eV": 2.0, "spin_orbit_coupling_included": true, "bare_ionisation_energy_eV": 6.15, "bare_electron_affinity_eV": 3.3}, "film": {"formula": "InSe", "space_group": "P-6m2", "lattice_lengths_A": [4.026, 4.026, 16.891], "face": "(0001)", "cells_in_the_ending": 1, "outer_planes_before_relaxing": "Se, In at 1.3 Å", "on_the_relaxed_bare_face": "each element's outermost atom lies at a depth of 0.0 Å for Se and 1.3 Å for In", "note": "The lattice lengths are the unstrained crystal's, and the bare levels the strained film's.", "hse06_gap_eV": 1.1, "r2scan_rvv10_gap_without_spin_orbit_coupling_eV": 0.79, "spin_orbit_coupling_included": true, "bare_ionisation_energy_eV": 5.62, "bare_electron_affinity_eV": 4.52}, "fit": "6 cells of InSe(0001) on 5 of PbTiO₃(100), with [1-210] along [010], in 80.5 Å² and 221 atoms; the film is strained by −1.2% and −3.2% in the plane and +1.7% along its normal", "values": {"valence_offset_eV": 0.47, "conduction_offset_eV": -1.28, "work_of_separation_J_per_m2": 0.34, "shortest_distance_across_A": 3.05, "interface_dipole_eV": -0.06, "alignment": "straddling (type I), with the lower conduction edge in InSe and the higher valence edge in InSe"}, "standard_errors": {"work_of_separation_J_per_m2": 0.03, "valence_offset_eV": 0.47, "conduction_offset_eV": 0.47, "interface_dipole_eV": 0.04, "shortest_distance_across_A": 0.13}, "definitions": {"valence_offset_eV": "The film's valence edge less the substrate's.", "conduction_offset_eV": "The film's conduction edge less the substrate's.", "work_of_separation_J_per_m2": "The energy to part the interface into two relaxed slabs, with the film still strained.", "shortest_distance_across_A": "The shortest distance between an atom of the substrate and one of the film.", "interface_dipole_eV": "How far joining raises the film's levels against the substrate's, from where a common vacuum level puts them.", "standard_errors": "Rough allowances for tied endings, a field in a slab, charge in r²SCAN's bands or a semimetal's gap on the k-mesh. They aren't statistical, and leave out the method's own error."}, "search": ["the learned potential PET-MAD, with D3's dispersion, relaxed 32 placings of 2 pairs of endings, and has a work of separation of 0.39 J/m² for this one", "PbTiO₃ ends, before relaxing and in one cell of its face, in TiO₂, PbO at 1.9 Å", "InSe ends, before relaxing and in one cell of its face, in Se, In at 1.3 Å"], "other_endings": ["in the same DFT with PbTiO₃ ending in PbO, TiO₂ at 1.9 Å, which ranks 0.07 J/m² behind: valence offset −0.46 eV, conduction offset −2.22 eV, dipole +0.02 eV and work of separation 0.28 J/m², with a bare ionisation energy of 5.13 eV for PbTiO₃ and Se–O nearest across (its joined cell's furthest atom, of Pb, moved 0.21 Å)", "another pair of endings ties with the first, in this ranking or in the potential's alone, so its values could have come first"], "bonding": "shortest distance across 3.05 Å (Se–Ti, the film's atom first); contacts within 1.17 times their covalent radii and 0.7 Å of both atoms' shortest: Se–Ti 2.5 per nm² at 3.05–3.13 Å", "structure": {"cell_A": [[3.895, 0.0, 0.0], [0.0, 20.665, 0.0], [0.0, 0.0, 64.8]], "symbols": "Pb O Ti O O Pb O Ti O O Pb O Ti O O Pb O Ti O O Pb O Ti O O Pb O Ti O O Pb O Ti O O Pb O Ti O O Pb O Ti O O Pb O Ti O O Pb O Ti O O Pb O Ti O O Pb O Ti O O Pb O Ti O O Pb O Ti O O Pb O Ti O O Pb O Ti O O Pb O Ti O O Pb O Ti O O Pb O Ti O O Pb O Ti O O Pb O Ti O O Pb O Ti O O Pb O Ti O O Pb O Ti O O Se In In Se Se In In Se Se In In Se Se In In Se Se In In Se Se In In Se Se In In Se Se In In Se Se In In Se Se In In Se Se In In Se Se In In Se Se In In Se Se In In Se Se In In Se Se In In Se Se In In Se Se In In Se Se In In Se Se In In Se Se In In Se Se In In Se Se In In Se Se In In Se", "substrate_atoms": 125, "positions_from_the_learned_potential_A": [[0.01, 20.49, 6.62], [1.95, 2.58, 6.61], [1.95, 2.21, 8.46], [1.94, 0.44, 8.47], [3.89, 2.58, 8.49], [0.01, 20.65, 10.48], [1.94, 2.56, 10.46], [1.95, 2.23, 12.39], [1.95, 0.44, 12.39], [0.0, 2.54, 12.39], [0.0, 0.02, 14.34], [1.95, 2.54, 14.34], [1.95, 2.23, 16.29], [1.95, 0.44, 16.29], [0.0, 2.54, 16.29], [0.0, 0.02, 18.24], [1.95, 2.54, 18.24], [1.95, 2.27, 20.2], [1.95, 0.48, 20.18], [0.0, 2.53, 20.18], [0.0, 0.11, 22.14], [1.95, 2.43, 22.21], [1.95, 2.15, 24.05], [1.95, 0.4, 24.13], [0.0, 2.48, 24.19], [0.01, 3.96, 6.62], [1.95, 6.71, 6.61], [1.95, 6.35, 8.46], [1.94, 4.57, 8.47], [3.89, 6.71, 8.49], [0.01, 4.12, 10.48], [1.94, 6.69, 10.46], [1.95, 6.36, 12.39], [1.95, 4.58, 12.39], [0.0, 6.68, 12.39], [0.0, 4.15, 14.34], [1.95, 6.68, 14.34], [1.95, 6.36, 16.29], [1.95, 4.58, 16.29], [0.0, 6.68, 16.29], [0.0, 4.15, 18.24], [1.95, 6.68, 18.24], [1.95, 6.31, 20.13], [1.95, 4.56, 20.16], [0.0, 6.68, 20.14], [0.0, 4.22, 22.5], [1.95, 6.7, 22.04], [1.94, 6.48, 23.87], [1.95, 4.69, 24.0], [0.0, 6.66, 23.92], [0.01, 8.09, 6.62], [1.95, 10.85, 6.61], [1.95, 10.48, 8.46], [1.94, 8.7, 8.47], [3.89, 10.84, 8.49], [0.01, 8.25, 10.48], [1.94, 10.82, 10.46], [1.95, 10.5, 12.39], [1.95, 8.71, 12.39], [0.0, 10.81, 12.39], [0.0, 8.28, 14.34], [1.95, 10.81, 14.34], [1.95, 10.5, 16.29], [1.95, 8.71, 16.29], [0.0, 10.81, 16.29], [0.0, 8.28, 18.24], [1.95, 10.81, 18.24], [1.94, 10.55, 20.19], [1.95, 8.76, 20.18], [0.0, 10.81, 20.2], [0.0, 8.35, 22.04], [1.95, 10.72, 22.22], [1.96, 10.36, 24.05], [1.95, 8.61, 24.08], [0.0, 10.72, 24.19], [0.01, 12.23, 6.62], [1.95, 14.98, 6.61], [1.95, 14.61, 8.46], [1.94, 12.84, 8.47], [3.89, 14.98, 8.49], [0.01, 12.38, 10.48], [1.94, 14.96, 10.46], [1.95, 14.63, 12.39], [1.95, 12.84, 12.39], [0.0, 14.94, 12.39], [0.0, 12.41, 14.34], [1.95, 14.94, 14.34], [1.95, 14.63, 16.29], [1.95, 12.84, 16.29], [0.0, 14.94, 16.29], [0.0, 12.41, 18.24], [1.95, 14.94, 18.24], [1.94, 14.59, 20.16], [1.95, 12.82, 20.17], [0.0, 14.93, 20.14], [0.01, 12.44, 22.47], [1.95, 14.89, 22.11], [1.95, 14.71, 23.94], [1.95, 12.94, 24.07], [0.0, 14.99, 24.1], [0.01, 16.36, 6.62], [1.95, 19.11, 6.61], [1.95, 18.75, 8.46], [1.94, 16.97, 8.47], [3.89, 19.11, 8.49], [0.01, 16.52, 10.48], [1.94, 19.09, 10.46], [1.95, 18.76, 12.39], [1.95, 16.98, 12.39], [0.0, 19.07, 12.39], [0.0, 16.55, 14.34], [1.95, 19.07, 14.34], [1.95, 18.76, 16.29], [1.95, 16.98, 16.29], [0.0, 19.07, 16.29], [0.0, 16.55, 18.24], [1.95, 19.07, 18.24], [1.94, 18.76, 20.14], [1.95, 17.01, 20.17], [0.0, 19.11, 20.17], [0.0, 16.65, 22.27], [1.95, 19.14, 22.09], [1.95, 18.82, 23.9], [1.95, 17.02, 23.87], [3.89, 19.01, 24.05], [1.98, 12.29, 58.19], [1.99, 14.57, 56.88], [1.98, 14.56, 54.09], [1.98, 12.28, 52.77], [0.03, 13.44, 49.61], [1.97, 12.28, 48.29], [1.97, 12.27, 45.51], [0.03, 13.44, 44.19], [1.98, 12.28, 41.02], [1.98, 14.56, 39.7], [1.98, 14.56, 36.92], [1.98, 12.28, 35.6], [0.03, 13.44, 32.43], [1.97, 12.28, 31.13], [1.97, 12.34, 28.36], [0.03, 13.46, 27.03], [0.04, 15.73, 58.19], [0.04, 18.01, 56.88], [0.03, 18.0, 54.09], [0.03, 15.72, 52.77], [1.97, 16.89, 49.61], [0.03, 15.72, 48.29], [0.03, 15.72, 45.51], [1.97, 16.88, 44.19], [0.03, 15.73, 41.02], [0.03, 18.01, 39.7], [0.03, 18.0, 36.92], [0.03, 15.72, 35.6], [1.97, 16.89, 32.43], [0.03, 15.72, 31.13], [0.03, 15.74, 28.35], [1.98, 16.89, 27.03], [1.98, 19.18, 58.19], [1.99, 0.79, 56.88], [1.98, 0.78, 54.09], [1.98, 19.17, 52.77], [0.03, 20.33, 49.61], [1.97, 19.16, 48.29], [1.97, 19.16, 45.51], [0.03, 20.33, 44.19], [1.98, 19.17, 41.02], [1.98, 0.79, 39.7], [1.98, 0.78, 36.92], [1.98, 19.17, 35.6], [0.03, 20.33, 32.43], [1.97, 19.16, 31.14], [1.98, 19.17, 28.36], [0.03, 20.31, 27.03], [0.04, 1.96, 58.19], [0.04, 4.23, 56.88], [0.03, 4.23, 54.09], [0.03, 1.95, 52.77], [1.97, 3.11, 49.61], [0.03, 1.94, 48.29], [0.03, 1.94, 45.51], [1.97, 3.11, 44.19], [0.03, 1.95, 41.02], [0.03, 4.23, 39.7], [0.03, 4.23, 36.92], [0.03, 1.95, 35.6], [1.97, 3.11, 32.43], [0.03, 1.94, 31.12], [0.02, 1.9, 28.34], [1.97, 3.05, 27.0], [1.98, 5.4, 58.19], [1.99, 7.68, 56.88], [1.98, 7.67, 54.09], [1.98, 5.39, 52.77], [0.03, 6.55, 49.61], [1.97, 5.39, 48.29], [1.97, 5.38, 45.51], [0.03, 6.55, 44.19], [1.98, 5.39, 41.02], [1.98, 7.68, 39.7], [1.98, 7.67, 36.92], [1.98, 5.39, 35.6], [0.03, 6.55, 32.43], [1.97, 5.38, 31.12], [1.97, 5.35, 28.32], [0.03, 6.54, 27.02], [0.04, 8.85, 58.19], [0.04, 11.12, 56.88], [0.03, 11.11, 54.09], [0.03, 8.84, 52.77], [1.97, 10.0, 49.61], [0.03, 8.83, 48.29], [0.03, 8.83, 45.51], [1.97, 9.99, 44.19], [0.03, 8.84, 41.02], [0.03, 11.12, 39.7], [0.03, 11.11, 36.92], [0.03, 8.84, 35.6], [1.97, 10.0, 32.43], [0.03, 8.84, 31.12], [0.02, 8.83, 28.31], [1.97, 10.06, 27.03]], "relaxed_positions_A": [[0.01, 20.49, 6.62], [1.95, 2.58, 6.61], [1.95, 2.21, 8.46], [1.94, 0.44, 8.47], [3.89, 2.58, 8.49], [0.01, 20.65, 10.48], [1.94, 2.56, 10.46], [1.95, 2.23, 12.39], [1.95, 0.44, 12.39], [0.0, 2.54, 12.39], [0.0, 0.02, 14.34], [1.95, 2.54, 14.34], [1.95, 2.23, 16.29], [1.95, 0.44, 16.29], [0.0, 2.54, 16.29], [0.0, 0.02, 18.24], [1.95, 2.54, 18.24], [1.95, 2.26, 20.18], [1.95, 0.48, 20.19], [0.0, 2.53, 20.18], [0.0, 0.12, 22.15], [1.95, 2.45, 22.21], [1.95, 2.17, 24.03], [1.95, 0.42, 24.13], [0.0, 2.51, 24.2], [0.01, 3.96, 6.62], [1.95, 6.71, 6.61], [1.95, 6.35, 8.46], [1.94, 4.57, 8.47], [3.89, 6.71, 8.49], [0.01, 4.12, 10.48], [1.94, 6.69, 10.46], [1.95, 6.36, 12.39], [1.95, 4.58, 12.39], [0.0, 6.68, 12.39], [0.0, 4.15, 14.34], [1.95, 6.68, 14.34], [1.95, 6.36, 16.29], [1.95, 4.58, 16.29], [0.0, 6.68, 16.29], [0.0, 4.15, 18.24], [1.95, 6.68, 18.24], [1.95, 6.31, 20.13], [1.95, 4.56, 20.17], [0.0, 6.68, 20.16], [-0.0, 4.23, 22.47], [1.95, 6.7, 22.06], [1.94, 6.48, 23.88], [1.95, 4.69, 24.02], [0.0, 6.67, 23.95], [0.01, 8.09, 6.62], [1.95, 10.85, 6.61], [1.95, 10.48, 8.46], [1.94, 8.7, 8.47], [3.89, 10.84, 8.49], [0.01, 8.25, 10.48], [1.94, 10.82, 10.46], [1.95, 10.5, 12.39], [1.95, 8.71, 12.39], [0.0, 10.81, 12.39], [0.0, 8.28, 14.34], [1.95, 10.81, 14.34], [1.95, 10.5, 16.29], [1.95, 8.71, 16.29], [0.0, 10.81, 16.29], [0.0, 8.28, 18.24], [1.95, 10.81, 18.24], [1.95, 10.55, 20.17], [1.95, 8.76, 20.18], [0.0, 10.81, 20.2], [-0.0, 8.36, 22.06], [1.95, 10.74, 22.21], [1.95, 10.39, 24.02], [1.95, 8.64, 24.08], [0.0, 10.75, 24.2], [0.01, 12.23, 6.62], [1.95, 14.98, 6.61], [1.95, 14.61, 8.46], [1.94, 12.84, 8.47], [3.89, 14.98, 8.49], [0.01, 12.38, 10.48], [1.94, 14.96, 10.46], [1.95, 14.63, 12.39], [1.95, 12.84, 12.39], [0.0, 14.94, 12.39], [0.0, 12.41, 14.34], [1.95, 14.94, 14.34], [1.95, 14.63, 16.29], [1.95, 12.84, 16.29], [0.0, 14.94, 16.29], [0.0, 12.41, 18.24], [1.95, 14.94, 18.24], [1.95, 14.59, 20.15], [1.95, 12.83, 20.18], [0.0, 14.93, 20.16], [0.0, 12.46, 22.44], [1.95, 14.89, 22.13], [1.95, 14.71, 23.94], [1.95, 12.94, 24.07], [-0.0, 14.99, 24.12], [0.01, 16.36, 6.62], [1.95, 19.11, 6.61], [1.95, 18.75, 8.46], [1.94, 16.97, 8.47], [3.89, 19.11, 8.49], [0.01, 16.52, 10.48], [1.94, 19.09, 10.46], [1.95, 18.76, 12.39], [1.95, 16.98, 12.39], [0.0, 19.07, 12.39], [0.0, 16.55, 14.34], [1.95, 19.07, 14.34], [1.95, 18.76, 16.29], [1.95, 16.98, 16.29], [0.0, 19.07, 16.29], [0.0, 16.55, 18.24], [1.95, 19.07, 18.24], [1.95, 18.76, 20.14], [1.95, 17.01, 20.18], [0.0, 19.1, 20.19], [0.0, 16.65, 22.26], [1.95, 19.13, 22.1], [1.95, 18.82, 23.9], [1.95, 17.03, 23.9], [3.89, 19.02, 24.07], [1.98, 12.29, 58.2], [1.98, 14.56, 56.89], [1.97, 14.56, 54.1], [1.97, 12.28, 52.79], [0.02, 13.44, 49.62], [1.97, 12.28, 48.3], [1.97, 12.27, 45.52], [0.02, 13.44, 44.2], [1.97, 12.28, 41.03], [1.97, 14.56, 39.71], [1.97, 14.56, 36.93], [1.97, 12.28, 35.61], [0.02, 13.44, 32.45], [1.97, 12.28, 31.14], [1.97, 12.33, 28.37], [0.02, 13.45, 27.03], [0.04, 15.73, 58.2], [0.04, 18.01, 56.89], [0.03, 18.0, 54.1], [0.03, 15.72, 52.79], [1.97, 16.88, 49.62], [0.02, 15.72, 48.3], [0.02, 15.71, 45.52], [1.97, 16.88, 44.2], [0.03, 15.73, 41.03], [0.03, 18.01, 39.71], [0.03, 18.0, 36.93], [0.03, 15.72, 35.61], [1.97, 16.88, 32.45], [0.02, 15.72, 31.13], [0.02, 15.72, 28.36], [1.97, 16.88, 27.05], [1.98, 19.18, 58.2], [1.98, 0.79, 56.89], [1.97, 0.78, 54.1], [1.97, 19.17, 52.79], [0.02, 20.33, 49.62], [1.97, 19.16, 48.3], [1.97, 19.16, 45.52], [0.02, 20.32, 44.2], [1.97, 19.17, 41.03], [1.97, 0.79, 39.71], [1.97, 0.78, 36.93], [1.97, 19.17, 35.61], [0.02, 20.33, 32.45], [1.97, 19.16, 31.14], [1.97, 19.18, 28.36], [0.02, 20.32, 27.02], [0.04, 1.96, 58.2], [0.04, 4.23, 56.89], [0.03, 4.22, 54.1], [0.03, 1.95, 52.79], [1.97, 3.11, 49.62], [0.02, 1.94, 48.3], [0.02, 1.94, 45.52], [1.97, 3.1, 44.2], [0.03, 1.95, 41.03], [0.03, 4.23, 39.71], [0.03, 4.22, 36.93], [0.03, 1.95, 35.61], [1.97, 3.11, 32.45], [0.02, 1.94, 31.13], [0.02, 1.9, 28.34], [1.97, 3.07, 27.02], [1.98, 5.4, 58.2], [1.98, 7.68, 56.89], [1.97, 7.67, 54.1], [1.97, 5.39, 52.79], [0.02, 6.55, 49.62], [1.97, 5.39, 48.3], [1.97, 5.38, 45.52], [0.02, 6.55, 44.2], [1.97, 5.39, 41.03], [1.97, 7.67, 39.71], [1.97, 7.67, 36.93], [1.97, 5.39, 35.61], [0.02, 6.55, 32.45], [1.97, 5.38, 31.14], [1.97, 5.36, 28.35], [0.03, 6.55, 27.05], [0.04, 8.84, 58.2], [0.04, 11.12, 56.89], [0.03, 11.11, 54.1], [0.03, 8.83, 52.79], [1.97, 10.0, 49.62], [0.02, 8.83, 48.3], [0.02, 8.83, 45.52], [1.97, 9.99, 44.2], [0.03, 8.84, 41.03], [0.03, 11.12, 39.71], [0.03, 11.11, 36.93], [0.03, 8.83, 35.61], [1.97, 10.0, 32.45], [0.02, 8.84, 31.13], [0.02, 8.84, 28.33], [1.97, 10.05, 27.05]], "largest_force_eV_per_A": 0.035}, "run_times": ["structure search with the learned potential PET-MAD and D3 (221 atoms): 576 s on 16 vCPUs (AMD EPYC).", "r²SCAN+rVV10 potentials and edges of a bulk crystal in our DFT code, 2 runs (5 to 8 atoms): 4 to 7 s each on 16 vCPUs (AMD EPYC).", "HSE06 band edges of a bulk crystal in our DFT code, 2 runs (5 to 8 atoms): 10 s each on 16 vCPUs (AMD EPYC).", "r²SCAN+rVV10 relaxation of a slab in our DFT code (221 atoms): 740 s on 60 vCPUs (Intel Xeon).", "r²SCAN+rVV10 single point of a slab in our DFT code, 2 runs (221 atoms): 659 to 679 s each on 60 vCPUs (Intel Xeon).", "r²SCAN+rVV10 relaxation of a slab in our DFT code, 4 runs (96 to 221 atoms): 179 to 2,533 s each on 16 vCPUs (Intel Xeon).", "r²SCAN+rVV10 single point of a slab in our DFT code, 3 runs (96 to 125 atoms): 121 to 261 s each on 16 vCPUs (Intel Xeon)."]}